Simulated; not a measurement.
{"property": "how strain changes a point defect's energies", "host": "monoclinic HfO2", "formula": "HfO2", "defect": "F on a site of O paired with Si on a site of Hf", "symbol": "F_O–Si_Hf", "method": "Plane-wave PAW DFT, in a supercell of 144 sites with one k-point away from Γ, Gaussian smearing of 0.01 eV and no symmetry, at 0 K and without vibrations, dispersion or spin–orbit coupling. Each charge starts from its own lowest site, structure and spin, which a search of many sites, rebonded shapes and random moves had found in r²SCAN and HSE06, without strain and with an older build. HSE06 relaxed the atoms to 0.005 eV/Å without strain, and to 0.01 at each strain of the series. DD-r²SCAN and r²SCAN each moved the atoms again, without strain. Each method has its own lattice and elastic constants, and its cutoff's middle is 510 eV in HSE06, 570 eV in DD-r²SCAN and 570 eV in r²SCAN. DD-r²SCAN is a dielectric-dependent global hybrid on r²SCAN, whose 22.0% of exact exchange is the inverse of r²SCAN's optical permittivity. Each relaxed cell was searched for lower electronic states, with an open shell's net spin held. A strained one starts from the unstrained structure and magnetic order, so another form may come lower under strain. Dipoles come from the stress less the perfect supercell's, averaged over the defect's own symmetry. Charged formation energies have Kumagai and Oba's correction, with r²SCAN's static permittivity and its slope in the strain. Their dipoles take the band edge's own slope, in place of the program's estimated offset.", "known_error": "Against measurements, and as a share of their mean size, HSE06 missed the volumes of 12 dopants in Si, Ge, GaAs and diamond by 20% on average, the pressure shifts of 16 levels in Si, Ge, GaAs and InP by 19%, and the traceless dipoles of 6 defects in Si and diamond by 26%, with every clear sign right. Most of those levels' shifts are largely the band's own. No other host was checked, and so no oxide or nitride.", "definitions": "Strain and stress are positive in tension. The conventional cell's a lies along x and its b in the plane of x and y, and tensors are listed as xx, yy, zz, yz, xz and xy. The elastic dipole is minus the formation energy's slope in the strain, with the atoms' chemical potentials fixed. The relaxation volume is that energy's slope in the pressure, where 1 Å³ is 6.24 meV/GPa. It's the crystal's change of volume at a fixed number of sites. An atom's listed neighbours are only its nearest, and may leave out bonds that are over about a tenth longer. A charged defect's values depend on where its electrons go, and have the Fermi level tied to the valence band's top unless they name the conduction band. Where a strain splits either edge, dipoles and slopes take its mean, while the series takes the highest valence state and the lowest conduction one. Under biaxial strain the crystal is a film on the named plane with a free face, and under uniaxial stress a bar along the named direction with free sides, both by linear elasticity. The values hold only for the printed form and its copies under the host's symmetry. Any form on an unlike site or along an unlike bond wasn't strained, though it can lie close in energy and have slopes of the other sign.", "notes": ["All the methods share a supercell and k-point that needn't have the host's symmetry. Where an unpaired electron has nearly equal orbitals to choose from, that can pick one or turn the dipole."], "host_crystal": {"space_group": "P2_1/c", "a_b_c_Å": {"HSE06": [5.127, 5.174, 5.302], "DD-r²SCAN": [5.102, 5.164, 5.274], "r²SCAN": [5.113, 5.182, 5.295]}, "β_in_HSE06_degrees": 99.6, "volume_per_atom_Å3": {"HSE06": 11.56, "DD-r²SCAN": 11.42, "r²SCAN": 11.53}, "bulk_modulus_GPa": {"HSE06": 209, "DD-r²SCAN": 202, "r²SCAN": 195}, "elastic_constants_in_HSE06_GPa": {"C11": 358, "C12": 180, "C13": 107, "C15": 45, "C22": 421, "C23": 174, "C25": -9, "C33": 305, "C35": 2, "C44": 97, "C46": -11, "C55": 101, "C66": 141}, "band_gap_eV": {"HSE06": 5.72, "DD-r²SCAN": 6.59, "r²SCAN": 4.59}, "gap_under_pressure_meV_per_GPa": {"HSE06": 0.4, "DD-r²SCAN": 7.8, "r²SCAN": 5.4}, "dipole_to_add_per_unit_charge_for_the_conduction_band_in_HSE06_eV": [0.9, 1.7, -2.1, 0.0, -2.7, 0.0]}, "states": [{"charge": 1, "net_spin_μB": 0, "structure_in_HSE06": {"point_group_within_0.1_Å": "1", "in_words": "One Si has 5 O at 1.71 to 1.84 Å, and lies 0.61 Å from a site of Hf, which in the perfect crystal has 7 neighbours at a mean 2.15 Å. One F has 2 Hf at 2.12 to 2.21 Å and 1 O at 2.53 Å, and lies on a site of O, which in the perfect crystal has 3 neighbours at a mean 2.08 Å. The host's other largest moves are O by 0.49 Å, O by 0.38 Å and O by 0.35 Å.", "nearest_atoms_Å": ["Si -0.63 -0.97 0.58", "F 0.64 0.95 -0.60", "O -1.55 -2.12 1.44", "O 0.95 -1.66 0.46", "O -1.23 -1.68 -0.94", "O 0.12 -0.03 1.91", "O -1.93 0.30 0.88", "Hf 2.42 2.07 -0.30", "Hf -0.12 1.63 -2.56", "O 1.61 2.71 -2.14", "O -1.74 0.72 -1.75"]}, "Bader_charges_and_volumes_in_HSE06": "Si +3.27 e and 3.1 Å³; F -0.81 e and 12.5 Å³; the perfect host's Hf +2.77 e and 9.8 Å³; the perfect host's O -1.39 e and 12.5 Å³", "elastic_dipole_eV": {"HSE06": [-9.6, -7.5, 2.6, -6.5, -0.4, 0.5], "DD-r²SCAN": [-10.3, -8.5, 1.7, -6.8, -0.3, 0.6], "r²SCAN": [-9.3, -7.7, 1.9, -6.3, -0.3, 0.5]}, "relaxation_volume_Å3": {"HSE06": -2.7, "DD-r²SCAN": -3.0, "r²SCAN": -2.7}, "relaxation_volume_with_the_Fermi_level_at_the_conduction_band_Å3": {"HSE06": -2.6, "DD-r²SCAN": -1.8, "r²SCAN": -1.9}, "slopes_of_the_formation_energy": {"meV_per_%_of_biaxial_strain": {"(0 0 1)": {"HSE06": 194, "DD-r²SCAN": 203, "r²SCAN": 187}}, "meV_per_%_of_strain_under_uniaxial_stress": {"[1 0 0]": {"HSE06": 68, "DD-r²SCAN": 68, "r²SCAN": 63}}}}, {"charge": 0, "net_spin_μB": 1, "structure_in_HSE06": {"point_group_within_0.04_Å": "1", "in_words": "One Si has 3 O at 1.67 to 1.71 Å, and lies 0.64 Å from a site of Hf, which in the perfect crystal has 7 neighbours at a mean 2.15 Å. One F has 2 Hf at 2.07 to 2.19 Å, and lies on a site of O, which in the perfect crystal has 3 neighbours at a mean 2.08 Å. The largest moments, in μB, are 0.55 on Si.", "nearest_atoms_Å": ["Si -0.55 -0.97 0.60", "F 0.56 0.96 -0.62", "O 0.93 -1.75 0.47", "O -1.64 -2.08 1.31", "O -0.01 -0.05 1.94", "Hf 2.29 2.05 -0.34", "Hf -0.29 1.56 -2.55"]}, "Bader_charges_and_volumes_in_HSE06": "Si +2.51 e and 7.4 Å³; F -0.81 e and 12.2 Å³", "elastic_dipole_eV": {"HSE06": [1.4, -0.9, 3.6, -2.4, 0.2, 0.8], "DD-r²SCAN": [1.6, -1.0, 4.0, -2.3, -0.1, 0.6], "r²SCAN": [1.4, -1.2, 3.4, -2.4, 0.0, 0.6]}, "relaxation_volume_Å3": {"HSE06": 1.6, "DD-r²SCAN": 2.2, "r²SCAN": 1.9}, "slopes_of_the_formation_energy": {"meV_per_%_of_biaxial_strain": {"(0 0 1)": {"HSE06": 28, "DD-r²SCAN": 32, "r²SCAN": 30}}, "meV_per_%_of_strain_under_uniaxial_stress": {"[1 0 0]": {"HSE06": -12, "DD-r²SCAN": -18, "r²SCAN": -16}}}}, {"charge": -1, "net_spin_μB": 0, "structure_in_HSE06": {"point_group_within_0.1_Å": "1", "in_words": "One Si has 3 O at 1.75 to 1.80 Å, and lies 0.51 Å from a site of Hf, which in the perfect crystal has 7 neighbours at a mean 2.15 Å. One F has 3 Hf at 2.17 to 2.28 Å and 3 O at 2.41 to 2.55 Å, and lies 0.21 Å from a site of O, which in the perfect crystal has 4 neighbours at a mean 2.20 Å. The host's other largest moves are O by 0.33 Å.", "nearest_atoms_Å": ["Si 0.59 0.88 0.83", "F -0.60 -0.88 -0.83", "O 1.33 2.24 0.01", "O 2.00 -0.19 0.97", "O 0.92 1.47 2.50", "Hf 0.58 -2.32 -1.94", "Hf -2.16 -1.84 0.34", "Hf -1.72 0.38 -2.37", "O -2.88 -1.12 -1.56", "O -0.11 -0.80 -3.30", "O -1.01 -3.40 -0.94", "O -1.68 2.02 1.89"]}, "Bader_charges_and_volumes_in_HSE06": "Si +1.85 e and 11.1 Å³; F -0.83 e and 11.0 Å³", "elastic_dipole_eV": {"HSE06": [14.5, 5.4, 9.6, 0.1, 0.6, 0.1], "DD-r²SCAN": [16.0, 5.6, 11.5, 0.0, 0.5, 0.2], "r²SCAN": [14.8, 5.1, 10.6, 0.0, 0.5, 0.1]}, "relaxation_volume_Å3": {"HSE06": 8.4, "DD-r²SCAN": 10.3, "r²SCAN": 9.8}, "relaxation_volume_with_the_Fermi_level_at_the_conduction_band_Å3": {"HSE06": 8.4, "DD-r²SCAN": 9.0, "r²SCAN": 8.9}, "slopes_of_the_formation_energy": {"meV_per_%_of_biaxial_strain": {"(0 0 1)": {"HSE06": -108, "DD-r²SCAN": -105, "r²SCAN": -96}}, "meV_per_%_of_strain_under_uniaxial_stress": {"[1 0 0]": {"HSE06": -109, "DD-r²SCAN": -126, "r²SCAN": -116}}}}], "levels": [{"transition": "(+1/0)", "above_the_valence_band_eV": {"HSE06": 4.73, "DD-r²SCAN": 5.19, "r²SCAN": 3.89}, "growth_of_its_distance_from_the_valence_band_meV_per_GPa": {"HSE06": 27, "DD-r²SCAN": 33, "r²SCAN": 29}, "growth_of_its_distance_from_the_conduction_band_meV_per_GPa": {"HSE06": -27, "DD-r²SCAN": -25, "r²SCAN": -23}}, {"transition": "(0/-1)", "notes": ["These charges' lowest forms are different centres, on unlike sites, along unlike axes or with their parts exchanged. So this level and its shifts hold only if the defect can move from one to the other."], "above_the_valence_band_eV": {"HSE06": 4.73, "DD-r²SCAN": 5.45, "r²SCAN": 4.09}, "growth_of_its_distance_from_the_valence_band_meV_per_GPa": {"HSE06": 42, "DD-r²SCAN": 50, "r²SCAN": 49}, "growth_of_its_distance_from_the_conduction_band_meV_per_GPa": {"HSE06": -42, "DD-r²SCAN": -43, "r²SCAN": -44}}], "agreement_of_the_methods": "Each of the defect's volumes and slopes has 3 methods. Of the 15 that aren't close to zero, they agree on every sign, and their range is a median 13% of the largest size. They agree on the order of the charges' volumes.", "series_in_HSE06": {"hydrostatic_pressure": {"volume_change_%": [-1.5, 0.0, 1.5], "pressure_GPa": [3.05, 0.0, -3.16], "band_gap_eV": [5.732, 5.718, 5.723], "charge_+1": {"change_in_formation_energy_meV": [-60, 0, 37], "the_same_at_the_conduction_band_meV": [-46, 0, 42], "mean_distance_from_Si_to_its_5_nearest_O_Å": [1.768, 1.77, 1.772], "mean_distance_from_F_to_its_2_nearest_Hf_Å": [2.172, 2.168, 2.166]}, "charge_0": {"change_in_formation_energy_meV": [30, 0, -37], "mean_distance_from_Si_to_its_3_nearest_O_Å": [1.702, 1.699, 1.697], "mean_distance_from_F_to_its_2_nearest_Hf_Å": [2.128, 2.132, 2.135]}, "charge_-1": {"change_in_formation_energy_meV": [175, 0, -159], "mean_distance_from_Si_to_its_3_nearest_O_Å": [1.774, 1.776, 1.778], "mean_distance_from_F_to_its_3_nearest_Hf_Å": [2.196, 2.209, 2.222]}, "(+1/0)_above_the_valence_band_eV": [4.824, 4.734, 4.66], "(0/-1)_between_different_centres_above_the_valence_band_eV": [4.878, 4.733, 4.611], "notes": ["At 0 and +1.5%, the two levels of the charge 0 are in reverse order, so these forms give it no stable range there, though another of its centres might."]}, "biaxial_strain_on_(0 0 1)": {"strain_%": [-2.0, -1.0, 0.0, 1.0, 2.0], "stress_GPa": [-8.91, -4.41, 0.0, 4.24, 8.28], "volume_change_per_unit_strain": 1.08, "band_gap_eV": [5.882, 5.782, 5.718, 5.67, 5.63], "rise_of_the_valence_top_beyond_its_mean_slope_meV": [-37, -8, 0, -7, -28], "charge_+1": {"change_in_formation_energy_meV": [-525, -227, 0, 162, 264], "the_same_at_the_conduction_band_meV": [-361, -163, 0, 114, 175], "mean_distance_from_Si_to_its_5_nearest_O_Å": [1.759, 1.765, 1.77, 1.775, 1.779], "mean_distance_from_F_to_its_2_nearest_Hf_Å": [2.196, 2.181, 2.168, 2.159, 2.152]}, "charge_0": {"change_in_formation_energy_meV": [-100, -40, 0, 17, 10], "mean_distance_from_Si_to_its_3_nearest_O_Å": [1.697, 1.698, 1.699, 1.7, 1.701], "mean_distance_from_F_to_its_2_nearest_Hf_Å": [2.139, 2.135, 2.132, 2.129, 2.128]}, "charge_-1": {"change_in_formation_energy_meV": [124, 87, 0, -122, -273], "mean_distance_from_Si_to_its_3_nearest_O_Å": [1.759, 1.77, 1.776, 1.78, 1.782], "mean_distance_from_F_to_its_3_nearest_Hf_Å": [2.211, 2.207, 2.209, 2.213, 2.219]}, "(+1/0)_above_the_valence_band_eV": [5.158, 4.921, 4.734, 4.588, 4.48], "(0/-1)_between_different_centres_above_the_valence_band_eV": [4.957, 4.86, 4.733, 4.595, 4.45], "notes": ["At -2%, -1%, 0 and +2%, the two levels of the charge 0 are in reverse order, so these forms give it no stable range there, though another of its centres might."]}, "uniaxial_stress_along_[1 0 0]": {"strain_%": [-1.0, 0.0, 1.0], "stress_GPa": [-2.48, 0.0, 2.59], "volume_change_per_unit_strain": 0.49, "band_gap_eV": [5.737, 5.718, 5.7], "charge_+1": {"change_in_formation_energy_meV": [-68, 0, 66], "the_same_at_the_conduction_band_meV": [-49, 0, 48], "mean_distance_from_Si_to_its_5_nearest_O_Å": [1.768, 1.77, 1.772], "mean_distance_from_F_to_its_2_nearest_Hf_Å": [2.172, 2.168, 2.165]}, "charge_0": {"change_in_formation_energy_meV": [12, 0, -13], "mean_distance_from_Si_to_its_3_nearest_O_Å": [1.699, 1.699, 1.698], "mean_distance_from_F_to_its_2_nearest_Hf_Å": [2.133, 2.132, 2.131]}, "charge_-1": {"change_in_formation_energy_meV": [106, 0, -113], "mean_distance_from_Si_to_its_3_nearest_O_Å": [1.778, 1.776, 1.774], "mean_distance_from_F_to_its_3_nearest_Hf_Å": [2.207, 2.209, 2.211]}, "(+1/0)_above_the_valence_band_eV": [4.813, 4.734, 4.654], "(0/-1)_between_different_centres_above_the_valence_band_eV": [4.827, 4.733, 4.634], "notes": ["At 0 and +1%, the two levels of the charge 0 are in reverse order, so these forms give it no stable range there, though another of its centres might."]}}, "run_times": ["HSE06 relaxation and search for lower states of the perfect supercell, in the DFT code (144 atoms): 42 s on one H200.", "HSE06 relaxation and search for lower states, in the DFT code, 3 runs (144 atoms): 32 to 41 s each on one H200.", "HSE06 relaxations and searches for lower states under strain of the perfect supercell, in the DFT code, 2 runs (144 atoms): 76 to 92 s each on one H200.", "HSE06 relaxations and searches for lower states under strain of the perfect supercell, in the DFT code (144 atoms): 138 s on one H100.", "HSE06 relaxations and searches for lower states under strain, in the DFT code, 3 runs (144 atoms): 206 to 267 s each on one H200.", "DD-r²SCAN relaxation and search for lower states of the perfect supercell, in the DFT code (144 atoms): 56 s on one H200.", "DD-r²SCAN relaxation and search for lower states, in the DFT code, 3 runs (144 atoms): 47 to 57 s each on one H200.", "r²SCAN relaxation and search for lower states of the perfect supercell, in the DFT code (144 atoms): 178 s on 16 vCPUs (AMD EPYC).", "r²SCAN relaxation and search for lower states, in the DFT code, 3 runs (144 atoms): 237 to 670 s each on 16 vCPUs (AMD EPYC, Intel Xeon)."]}